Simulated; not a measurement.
{"material": "P4₁2₁2 SiO₂(001) on Fm-3m PbSe(100)", "family": "junctions of semiconductors and insulators", "design": {"substrate": "PbSe", "film": "SiO2 P4_12_12", "fit": 1}, "method": "One abrupt interface between two stoichiometric slabs in vacuum, at 0 K, with the film strained to the substrate. Indices are on the axes of each space group's standard setting. Each crystal was relaxed beforehand in r²SCAN+rVV10 in VASP. The learned potential PET-MAD ranked its faces and endings, and with D3 chose the arrangement, and but for magnetic metals and some other magnets set the film's thinning and inner displacements and each slab's far face, which DFT holds as they are. r²SCAN+rVV10 in our DFT code (PAW, 480 eV, dipole correction) relaxed up to 6 Å on each side of the interface, and the same atoms of each slab alone, for up to three pairs of endings. The values are those of the pair with the highest work of separation less the cost of its two cuts, which is the potential's less what the bare slabs gain in DFT. That pair's bare film is then compared, by its shape, with a table, made once beforehand, of the substrates that this library's calculations relaxed for the same cut of its face. Here the most like of them lies clearly above the lowest in a cell that tiles this one, of those with no more paired anions. So the film is also started from that lowest slab, strained to fit, and relaxed and run in the same way as the search's. It ends 0.94 J/m² lower, so the work of separation, the film's bare levels and the dipole are that film's. The field that carries the film's band edges to the interface in the joined cell is still fitted with the search's own film. Band edges are those of the unstrained bulk crystals in HSE06, plus any spin–orbit shift, lined up by the atoms' potentials in each slab's middle, and followed to the interface along any field there. The spin–orbit shifts of PbSe are HSE06's own, on that build. They're how far the whole zone's edges move, against the mean potential, when the coupling is turned on.", "check_against_measurements": {"summary": "The valence offsets were compared with published measurements on 103 pairs, whatever face was measured, and the conduction offsets on 40, many of them derived from measured gaps. They were 0.91 and 0.93 eV off (root mean square). Half of the valence offsets were within 0.38 eV, but 19 missed by over 1 eV, and the worst by 3.9 eV. Sorted afterwards, those with a face that is said to be made neutral by a partly filled plane, or with a warning of a field, did no better than predicting no change, and those with a gap of over 6 eV were about 1.2 eV off. The work and the dipole are unchecked. About a fifth of the library was added after this comparison: most of its magnets, ordered alloys and semimetals, every crystal of over 24 atoms, and those with Pr, Nd or a noble gas.", "properties": {"valence offset": {"bar": "missed, with a mean error in a change of 0.92 eV, against a bar of 0.35 and 1.76 for predicting no change", "least_change_taken_as_resolved": "0.95 eV"}, "conduction offset": {"bar": "missed, with a mean error in a change of 0.70 eV, against a bar of 0.35 and 1.42 for predicting no change", "least_change_taken_as_resolved": "0.95 eV"}}}, "known_limit": "Our DFT code often warns that a k-mesh, which is shifted off Γ, lacks the crystal's symmetry. For 107 bulk crystals with that warning, the HSE06 gaps were within 0.1 eV of VASP's. Its effect on the slabs is untested.", "warnings": ["Nothing tests how far the two crystals would react in time, or whether this interface could be grown. Other faces, endings or oxygen contents can give very different values."], "caution": "Some of these results are doubtful; see the notes after them.", "substrate": {"formula": "PbSe", "space_group": "Fm-3m", "lattice_lengths_A": [6.145, 6.145, 6.145], "face": "(100)", "cells_in_the_ending": 1, "outer_planes_before_relaxing": "PbSe, PbSe at 3.1 Å", "on_the_relaxed_bare_face": "each element's outermost atom lies at a depth of 0.0 Å for Se and 0.1 Å for Pb", "hse06_gap_eV": 0.15, "r2scan_rvv10_gap_without_spin_orbit_coupling_eV": 0.57, "spin_orbit_coupling_included": true, "bare_ionisation_energy_eV": 4.53, "bare_electron_affinity_eV": 4.37}, "film": {"formula": "SiO2", "space_group": "P4_12_12", "lattice_lengths_A": [4.954, 4.954, 6.855], "face": "(001)", "cells_in_the_ending": 1, "outer_planes_before_relaxing": "O, Si at 1.3 Å, O at 1.7 Å, O at 2.5 Å", "on_the_relaxed_bare_face": "each element's outermost atom lies at a depth of 0.0 Å for O and 1.2 Å for Si", "note": "The lattice lengths are the unstrained crystal's, and the bare levels the strained film's.", "hse06_gap_eV": 7.56, "r2scan_rvv10_gap_without_spin_orbit_coupling_eV": 6.27, "spin_orbit_coupling_included": false, "bare_ionisation_energy_eV": 9.44, "bare_electron_affinity_eV": 1.88}, "fit": "4 cells of SiO₂(001) on 5 of PbSe(100), with [010] along [01-3], in 94.4 Å² and 212 atoms; the film is strained by −1.9% and −1.9% in the plane and +0.3% along its normal", "values": {"valence_offset_eV": null, "conduction_offset_eV": null, "work_of_separation_J_per_m2": 0.37, "shortest_distance_across_A": 2.23, "interface_dipole_eV": null, "alignment": null}, "standard_errors": {"valence_offset_eV": null, "conduction_offset_eV": null, "work_of_separation_J_per_m2": 0.02, "shortest_distance_across_A": 0.01, "interface_dipole_eV": null}, "definitions": {"valence_offset_eV": "The film's valence edge less the substrate's.", "conduction_offset_eV": "The film's conduction edge less the substrate's.", "work_of_separation_J_per_m2": "The energy to part the interface into two relaxed slabs, with the film still strained.", "shortest_distance_across_A": "The shortest distance between an atom of the substrate and one of the film.", "interface_dipole_eV": "How far joining raises the film's levels against the substrate's, from where a common vacuum level puts them.", "standard_errors": "Rough allowances for tied endings or joined cells, a field in a slab, charge in r²SCAN's bands or a semimetal's gap on the k-mesh. They aren't statistical, and leave out the method's own error."}, "search": ["the learned potential PET-MAD, with D3's dispersion, relaxed 32 placings of 2 pairs of endings, and has a work of separation of 1.30 J/m² for this one, against its own bare slabs", "PbSe ends, before relaxing and in one cell of its face, in PbSe, PbSe at 3.1 Å", "SiO₂ ends, before relaxing and in one cell of its face, in O, Si at 1.3 Å, O at 1.7 Å, O at 2.5 Å", "SiO₂ is chiral, and the search may have laid it in either hand"], "other_endings": null, "bonding": "shortest distance across 2.23 Å (O–Pb, the film's atom first); contacts within 1.17 times their covalent radii and 0.7 Å of both atoms' shortest: O–Pb 3.2 per nm² at 2.23–2.36 Å, Si–Se 2.1 per nm² at 2.25–2.26 Å", "structure": {"cell_A": [[4.345, 8.69, 0.0], [-8.69, 4.345, 0.0], [0.0, 0.0, 56.0]], "symbols": "Pb Se Pb Se Pb Se Pb Se Pb Se Pb Se Pb Se Pb Se Pb Se Pb Se Pb Se Pb Se Pb Se Pb Se Pb Se Pb Se Pb Se Pb Se Pb Se Pb Se Pb Se Pb Se Pb Se Pb Se Pb Se Pb Se Pb Se Pb Se Pb Se Pb Se Pb Se Pb Se Pb Se Pb Se Pb Se Pb Se Pb Se Pb Se Pb Se Pb Se O Si O O Si O O Si O O Si O O Si O O Si O O Si O O Si O O Si O O Si O O Si O O Si O O Si O O Si O O Si O O Si O O Si O O Si O O Si O O Si O O Si O O Si O O Si O O Si O O Si O O Si O O Si O O Si O O Si O O Si O O Si O O Si O O Si O O Si O O Si O O Si O O Si O O Si O O Si O O Si O O Si O O Si O O Si O O Si O", "substrate_atoms": 80, "positions_from_the_learned_potential_A": [[-2.18, 6.52, 6.71], [-4.35, 4.34, 6.69], [-4.35, 4.34, 9.58], [-2.18, 6.51, 9.59], [-2.17, 6.52, 12.79], [-4.35, 4.35, 12.79], [-4.35, 4.35, 15.87], [-2.17, 6.52, 15.87], [-2.17, 6.52, 18.94], [-4.35, 4.35, 18.94], [-4.35, 4.35, 22.01], [-2.17, 6.52, 22.01], [-2.12, 6.52, 25.19], [-4.34, 4.36, 25.16], [-4.29, 4.42, 28.22], [-2.12, 6.55, 28.15], [-2.18, 10.86, 6.71], [-4.35, 8.68, 6.69], [-4.35, 8.69, 9.58], [-2.18, 10.86, 9.59], [-2.17, 10.86, 12.79], [-4.35, 8.69, 12.79], [-4.35, 8.69, 15.87], [-2.17, 10.86, 15.87], [-2.17, 10.86, 18.94], [-4.35, 8.69, 18.94], [-4.35, 8.69, 22.01], [-2.17, 10.86, 22.01], [-2.2, 10.83, 25.14], [-4.34, 8.65, 25.02], [-4.36, 8.83, 28.49], [-2.19, 10.8, 28.02], [-6.52, 6.52, 6.71], [-4.35, 13.03, 6.69], [4.34, 8.69, 9.58], [-6.52, 6.51, 9.59], [-6.52, 6.52, 12.79], [0.0, 0.0, 12.79], [0.0, 0.0, 15.87], [-6.52, 6.52, 15.87], [-6.52, 6.52, 18.94], [0.0, 0.0, 18.94], [0.0, 0.0, 22.01], [-6.52, 6.52, 22.01], [-6.53, 6.59, 24.97], [-0.02, 0.05, 25.29], [-4.34, 12.72, 28.31], [-6.65, 5.95, 29.37], [2.17, 6.52, 6.71], [-0.0, 4.34, 6.69], [-0.0, 4.34, 9.58], [2.17, 6.51, 9.59], [2.17, 6.52, 12.79], [0.0, 4.35, 12.79], [0.0, 4.35, 15.87], [2.17, 6.52, 15.87], [2.17, 6.52, 18.94], [0.0, 4.35, 18.94], [0.0, 4.35, 22.01], [2.17, 6.52, 22.01], [2.12, 6.43, 25.12], [-0.02, 4.3, 24.95], [-0.06, 5.47, 29.76], [1.96, 6.29, 27.95], [-2.18, 2.17, 6.71], [-0.0, 8.68, 6.69], [-0.0, 8.69, 9.58], [-2.18, 2.17, 9.59], [-2.17, 2.17, 12.79], [0.0, 8.69, 12.79], [0.0, 8.69, 15.87], [-2.17, 2.17, 15.87], [-2.17, 2.17, 18.94], [0.0, 8.69, 18.94], [0.0, 8.69, 22.01], [-2.17, 2.17, 22.01], [-2.15, 2.2, 24.97], [0.01, 8.72, 25.0], [0.11, 8.81, 28.17], [-2.11, 2.45, 29.01], [-3.63, 12.48, 49.31], [3.9, 8.25, 48.35], [0.53, 2.88, 48.05], [-0.58, 0.68, 47.18], [0.36, 1.92, 46.76], [-6.86, 5.77, 46.33], [-0.27, 2.65, 45.47], [-5.89, 5.71, 45.04], [-3.24, 11.54, 44.63], [-6.62, 5.08, 43.75], [-7.51, 3.8, 43.33], [4.05, 8.64, 42.9], [-2.53, 11.77, 42.04], [3.09, 8.71, 41.61], [0.43, 2.89, 41.18], [-0.53, 0.66, 40.31], [0.36, 1.93, 39.89], [-6.86, 5.79, 39.46], [-0.28, 2.66, 38.6], [-5.9, 5.71, 38.17], [-3.24, 11.53, 37.74], [-6.62, 5.08, 36.88], [-7.51, 3.8, 36.45], [4.02, 8.64, 36.15], [-2.54, 11.84, 35.12], [3.04, 8.65, 34.88], [0.37, 2.92, 34.19], [-0.53, 0.51, 33.58], [0.26, 1.8, 33.04], [-6.97, 5.69, 32.53], [-0.54, 2.26, 31.7], [-6.51, 4.75, 31.3], [-3.0, 12.04, 31.3], [-5.81, 8.13, 49.31], [1.73, 3.9, 48.35], [2.7, 7.23, 48.05], [1.59, 5.02, 47.18], [2.53, 6.26, 46.76], [-4.68, 10.11, 46.33], [1.9, 6.99, 45.47], [-3.72, 10.05, 45.04], [-5.41, 7.19, 44.63], [-4.45, 9.42, 43.75], [-5.34, 8.15, 43.33], [1.88, 4.29, 42.9], [-4.7, 7.42, 42.04], [0.92, 4.37, 41.61], [2.6, 7.24, 41.18], [1.64, 5.0, 40.31], [2.53, 6.28, 39.89], [-4.69, 10.13, 39.46], [1.89, 7.0, 38.6], [-3.73, 10.06, 38.17], [-5.41, 7.19, 37.74], [-4.45, 9.42, 36.88], [-5.34, 8.15, 36.45], [1.86, 4.22, 36.01], [-4.71, 7.38, 35.16], [0.93, 4.35, 34.71], [2.5, 7.17, 34.56], [1.77, 4.95, 33.45], [2.61, 6.31, 33.2], [-4.52, 10.43, 32.87], [1.94, 7.08, 31.95], [-3.56, 10.5, 31.54], [-4.41, 10.06, 30.28], [0.71, 10.3, 49.31], [-0.44, 10.42, 48.35], [-3.82, 5.06, 48.05], [-4.93, 2.85, 47.18], [-3.99, 4.09, 46.76], [-2.51, 3.6, 46.33], [-4.62, 4.82, 45.47], [-1.54, 3.54, 45.04], [1.11, 9.36, 44.63], [-2.28, 2.91, 43.75], [-3.17, 1.63, 43.33], [-0.29, 10.81, 42.9], [1.81, 9.6, 42.04], [-1.26, 10.88, 41.61], [-3.92, 5.07, 41.18], [-4.88, 2.83, 40.31], [-3.99, 4.1, 39.89], [-2.52, 3.61, 39.46], [-4.62, 4.83, 38.6], [-1.55, 3.54, 38.17], [1.11, 9.36, 37.74], [-2.28, 2.91, 36.88], [-3.17, 1.63, 36.45], [-0.3, 10.87, 36.1], [1.78, 9.61, 35.14], [-1.27, 10.9, 34.82], [-3.86, 5.12, 33.99], [-4.83, 2.76, 33.51], [-4.07, 4.02, 32.84], [-2.68, 3.56, 32.15], [-4.93, 4.5, 31.54], [-2.11, 2.3, 31.28], [1.43, 9.66, 31.66], [-1.46, 5.96, 49.31], [-2.61, 6.08, 48.35], [-1.65, 9.4, 48.05], [-2.76, 7.19, 47.18], [-1.82, 8.44, 46.76], [-0.34, 7.94, 46.33], [-2.44, 9.17, 45.47], [0.63, 7.88, 45.04], [-1.07, 5.02, 44.63], [-0.11, 7.25, 43.75], [-0.99, 5.98, 43.33], [-2.47, 6.47, 42.9], [-0.36, 5.25, 42.04], [-3.43, 6.54, 41.61], [-1.74, 9.41, 41.18], [-2.7, 7.18, 40.31], [-1.82, 8.45, 39.89], [-0.34, 7.96, 39.46], [-2.45, 9.17, 38.6], [0.62, 7.89, 38.17], [-1.07, 5.02, 37.74], [-0.11, 7.25, 36.88], [-0.99, 5.98, 36.45], [-2.46, 6.4, 35.9], [-0.32, 5.26, 35.15], [-3.43, 6.56, 34.61], [-1.81, 9.43, 34.49], [-2.76, 7.32, 33.35], [-1.82, 8.6, 33.11], [-0.31, 8.07, 32.84], [-2.31, 9.52, 31.87], [0.78, 8.18, 31.66], [0.08, 7.78, 30.26]], "relaxed_positions_A": [[-2.18, 6.52, 6.71], [-4.35, 4.34, 6.69], [-4.35, 4.34, 9.58], [-2.18, 6.51, 9.59], [-2.17, 6.52, 12.79], [-4.35, 4.35, 12.79], [-4.35, 4.35, 15.87], [-2.17, 6.52, 15.87], [-2.17, 6.52, 18.94], [-4.35, 4.35, 18.94], [-4.35, 4.35, 22.01], [-2.17, 6.52, 22.01], [-2.13, 6.51, 25.14], [-4.35, 4.35, 25.19], [-4.31, 4.39, 28.17], [-2.1, 6.58, 28.14], [-2.18, 10.86, 6.71], [-4.35, 8.68, 6.69], [-4.35, 8.69, 9.58], [-2.18, 10.86, 9.59], [-2.17, 10.86, 12.79], [-4.35, 8.69, 12.79], [-4.35, 8.69, 15.87], [-2.17, 10.86, 15.87], [-2.17, 10.86, 18.94], [-4.35, 8.69, 18.94], [-4.35, 8.69, 22.01], [-2.17, 10.86, 22.01], [-2.21, 10.83, 25.11], [-4.36, 8.65, 25.08], [-4.34, 8.83, 28.47], [-2.13, 10.78, 28.03], [-6.52, 6.52, 6.71], [-4.35, 13.03, 6.69], [4.34, 8.69, 9.58], [-6.52, 6.51, 9.59], [-6.52, 6.52, 12.79], [0.0, 0.0, 12.79], [0.0, 0.0, 15.87], [-6.52, 6.52, 15.87], [-6.52, 6.52, 18.94], [0.0, 0.0, 18.94], [0.0, 0.0, 22.01], [-6.52, 6.52, 22.01], [-6.56, 6.57, 24.97], [-0.03, 0.02, 25.39], [-4.4, 12.57, 28.42], [-6.69, 5.92, 29.33], [2.17, 6.52, 6.71], [-0.0, 4.34, 6.69], [-0.0, 4.34, 9.58], [2.17, 6.51, 9.59], [2.17, 6.52, 12.79], [0.0, 4.35, 12.79], [0.0, 4.35, 15.87], [2.17, 6.52, 15.87], [2.17, 6.52, 18.94], [0.0, 4.35, 18.94], [0.0, 4.35, 22.01], [2.17, 6.52, 22.01], [2.12, 6.43, 25.07], [-0.02, 4.29, 25.0], [-0.07, 5.47, 29.73], [1.97, 6.22, 27.93], [-2.18, 2.17, 6.71], [-0.0, 8.68, 6.69], [-0.0, 8.69, 9.58], [-2.18, 2.17, 9.59], [-2.17, 2.17, 12.79], [0.0, 8.69, 12.79], [0.0, 8.69, 15.87], [-2.17, 2.17, 15.87], [-2.17, 2.17, 18.94], [0.0, 8.69, 18.94], [0.0, 8.69, 22.01], [-2.17, 2.17, 22.01], [-2.13, 2.18, 24.97], [0.0, 8.7, 24.99], [0.04, 8.71, 28.09], [-2.1, 2.49, 28.98], [-3.63, 12.49, 49.27], [3.9, 8.27, 48.3], [0.53, 2.9, 48.01], [-0.58, 0.69, 47.14], [0.36, 1.93, 46.72], [-6.86, 5.78, 46.29], [-0.27, 2.67, 45.43], [-5.89, 5.73, 45.0], [-3.24, 11.55, 44.58], [-6.62, 5.09, 43.71], [-7.51, 3.82, 43.28], [4.05, 8.66, 42.86], [-2.53, 11.79, 41.99], [3.09, 8.73, 41.56], [0.43, 2.91, 41.14], [-0.53, 0.67, 40.27], [0.36, 1.95, 39.85], [-6.86, 5.8, 39.42], [-0.28, 2.67, 38.55], [-5.9, 5.73, 38.13], [-3.24, 11.55, 37.7], [-6.62, 5.09, 36.83], [-7.51, 3.82, 36.41], [4.02, 8.67, 36.12], [-2.54, 11.86, 35.09], [3.05, 8.66, 34.84], [0.35, 2.92, 34.16], [-0.49, 0.5, 33.55], [0.27, 1.81, 33.0], [-6.94, 5.75, 32.52], [-0.54, 2.27, 31.67], [-6.48, 4.8, 31.28], [-2.96, 12.09, 31.37], [-5.81, 8.15, 49.27], [1.73, 3.92, 48.3], [2.7, 7.25, 48.01], [1.59, 5.04, 47.14], [2.53, 6.28, 46.72], [-4.68, 10.13, 46.29], [1.9, 7.01, 45.43], [-3.72, 10.07, 45.0], [-5.41, 7.21, 44.58], [-4.45, 9.44, 43.71], [-5.34, 8.17, 43.28], [1.88, 4.31, 42.86], [-4.7, 7.44, 41.99], [0.92, 4.38, 41.56], [2.6, 7.26, 41.14], [1.64, 5.02, 40.27], [2.53, 6.29, 39.85], [-4.69, 10.15, 39.42], [1.89, 7.02, 38.55], [-3.73, 10.08, 38.13], [-5.41, 7.2, 37.7], [-4.45, 9.44, 36.83], [-5.34, 8.17, 36.41], [1.86, 4.23, 35.98], [-4.71, 7.39, 35.12], [0.93, 4.35, 34.67], [2.52, 7.17, 34.54], [1.78, 4.96, 33.43], [2.62, 6.32, 33.16], [-4.51, 10.42, 32.83], [1.95, 7.11, 31.93], [-3.55, 10.56, 31.51], [-4.38, 10.23, 30.2], [0.71, 10.32, 49.27], [-0.44, 10.44, 48.3], [-3.82, 5.07, 48.01], [-4.93, 2.86, 47.14], [-3.99, 4.11, 46.72], [-2.51, 3.61, 46.29], [-4.62, 4.84, 45.43], [-1.54, 3.55, 45.0], [1.11, 9.38, 44.58], [-2.28, 2.92, 43.71], [-3.17, 1.65, 43.28], [-0.29, 10.83, 42.86], [1.81, 9.61, 41.99], [-1.26, 10.9, 41.56], [-3.92, 5.08, 41.14], [-4.88, 2.85, 40.27], [-3.99, 4.12, 39.85], [-2.52, 3.63, 39.42], [-4.62, 4.84, 38.55], [-1.55, 3.56, 38.13], [1.11, 9.38, 37.7], [-2.28, 2.92, 36.83], [-3.17, 1.65, 36.41], [-0.3, 10.88, 36.06], [1.79, 9.62, 35.11], [-1.26, 10.92, 34.76], [-3.84, 5.11, 33.98], [-4.82, 2.78, 33.46], [-4.05, 4.03, 32.81], [-2.66, 3.54, 32.13], [-4.9, 4.56, 31.53], [-2.1, 2.31, 31.22], [1.44, 9.67, 31.63], [-1.46, 5.97, 49.27], [-2.61, 6.09, 48.3], [-1.65, 9.42, 48.01], [-2.76, 7.21, 47.14], [-1.82, 8.45, 46.72], [-0.34, 7.96, 46.29], [-2.44, 9.18, 45.43], [0.63, 7.9, 45.0], [-1.07, 5.04, 44.58], [-0.11, 7.27, 43.71], [-0.99, 5.99, 43.28], [-2.46, 6.48, 42.86], [-0.36, 5.27, 41.99], [-3.43, 6.56, 41.56], [-1.74, 9.43, 41.14], [-2.7, 7.19, 40.27], [-1.82, 8.47, 39.85], [-0.34, 7.98, 39.42], [-2.45, 9.19, 38.55], [0.62, 7.9, 38.13], [-1.07, 5.03, 37.7], [-0.11, 7.27, 36.83], [-0.99, 5.99, 36.41], [-2.46, 6.43, 35.88], [-0.32, 5.27, 35.12], [-3.43, 6.56, 34.58], [-1.82, 9.45, 34.45], [-2.76, 7.33, 33.33], [-1.82, 8.61, 33.06], [-0.31, 8.11, 32.81], [-2.32, 9.52, 31.82], [0.78, 8.19, 31.62], [0.1, 7.77, 30.24]], "largest_force_eV_per_A": 0.069}, "notes_on_the_results": {"warnings": ["Spin–orbit coupling may close or invert PbSe's gap, so its edges may be out by a few tenths of an eV.", "The joined cell has rearranged, moving an atom of Pb in PbSe by 1.9 Å and an atom of O in SiO₂ by 2.6 Å, and another search could end elsewhere.", "Alone, the slab of SiO₂ has rearranged, moving an atom of O by 2.5 Å. Its bare levels are that slab's, and the work is measured against it.", "The joined cell is the search's own, and wasn't started again from the lower bare film, so it may not be the lowest. A lower one would have a higher work, and could have another line-up and dipole.", "The comparison with measurements had each search's own bare slabs and joined cell, so it doesn't test a work that is found this way.", "The comparison with measurements had no search of the whole zone, and took every spin–orbit shift from r²SCAN, so it doesn't test how the edges of PbSe are found here.", "Another pair of endings ties with the first, in this ranking or in the potential's alone, so its values could have come first."], "why_null": "Values of valence_offset_eV, conduction_offset_eV, interface_dipole_eV, alignment and other_endings that aren't known to be sound are left out."}, "run_times": ["structure search with the learned potential PET-MAD and D3 (212 atoms): 1,058 s on 16 vCPUs (AMD EPYC).", "r²SCAN+rVV10 potentials and edges of a bulk crystal in our DFT code, 2 runs (2 to 12 atoms): 4 s each on 16 vCPUs (AMD EPYC).", "HSE06 band edges of a bulk crystal in our DFT code, 2 runs (2 to 12 atoms): 6 to 8 s each on 16 vCPUs (AMD EPYC).", "r²SCAN+rVV10 relaxation of a slab in our DFT code, 5 runs (80 to 212 atoms): 41 to 827 s each on 16 vCPUs (AMD EPYC, Intel Xeon).", "r²SCAN+rVV10 single point of a slab in our DFT code, 5 runs (80 to 212 atoms): 24 to 307 s each on 16 vCPUs (AMD EPYC, Intel Xeon).", "r²SCAN+rVV10 relaxation of the film that starts from the table's slab in our DFT code (132 atoms): 202 s on 16 vCPUs (Intel Xeon).", "r²SCAN+rVV10 single point of the film that starts from the table's slab in our DFT code (132 atoms): 71 s on 16 vCPUs (Intel Xeon).", "HSE06 band edges of PbSe, at listed points and over the zone, in our DFT code (2 atoms): 9 s on 16 vCPUs (Intel Xeon).", "HSE06 band edges of PbSe over the zone, without and with spin–orbit coupling, each started from r²SCAN, in our DFT code (2 atoms): 41 s on 16 vCPUs (Intel Xeon).", "HSE06 band edges of SiO₂, at listed points and over the zone, in our DFT code (12 atoms): 13 s on 16 vCPUs (AMD EPYC)."]}